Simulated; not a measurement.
{"material": "C2/m Ni₃Sn₄(001) on Fm-3m AgCl(100)", "family": "metals on semiconductors and insulators", "design": {"substrate": "AgCl", "film": "Ni3Sn4", "fit": 1}, "method": "One abrupt interface between two stoichiometric slabs in vacuum, at 0 K, with the film strained to the substrate. Each crystal was relaxed beforehand in r²SCAN+rVV10 in VASP. The learned potential PET-MAD ranked its faces and endings, and with D3 chose the arrangement, and but for a ferromagnet set the film's thinning and inner displacements and each slab's far face, which DFT holds as they are. r²SCAN+rVV10 in our DFT code (PAW, 480 eV, dipole correction) relaxed up to 6 Å on each side of the interface, and the same atoms of each slab alone, for up to three pairs of endings. The values are those of the pair with the highest work of separation less what its two cuts cost in the potential. Band edges are those of the unstrained bulk crystals in HSE06, plus any spin–orbit shift from r²SCAN in VASP, lined up by the atoms' potentials in each slab's middle, and followed to the interface along any field there.", "check_against_measurements": {"summary": "The barriers were compared with published measurements on 249 pairs, whatever face was measured and with a pair's two barriers related by its measured gap, and were 0.45 eV off for electrons and 0.53 for holes (root mean square), with the largest misses on wide gaps. Their differences between two substrates under one metal beat predicting none, though for electrons only narrowly without the gaps of over 5 eV, but those between two metals on one substrate didn't: they were 0.44 eV off against 0.38, though 70% of those measured at 0.2 eV or more had the right sign. The works were compared with those of 62 pairs, mostly from liquid drops on ceramics or glass and then raised by 28% (the median by which the solid metals' calculated surface energies exceed their liquids' measured surface tensions), and were 0.76 J/m² too high on average, most of all on nitrides, SiC and diamond, and their differences were worse than predicting none (1.04 against 0.54 J/m²). The dipole is unchecked. Where two metals' barriers were calculated to differ by 0.65 eV or more, the measured difference was typically a third of that, so a ranking of metals is the calculation's, and may not hold in real contacts. The 25 electron barriers that were calculated at 0.6 eV or less, with 1.5 eV or more for holes, were 0.5 eV too low on average. About a fifth of the library was added after this comparison: most of its magnets, ordered alloys and semimetals, every crystal of over 24 atoms, and those with Pr, Nd or a noble gas. Eleven electron barriers with those metals, seven of them Cr's, were then 0.77 eV off, or 0.43 without Cr on BN, which was 2.2 eV too low. Three more were stopped unfinished.", "properties": {"electron barrier": {"bar": "missed, with an error in a change of substrate of 0.63 eV, against a bar of 0.40 and 1.31 for predicting no change", "least_change_taken_as_resolved": "0.65 eV"}, "hole barrier": {"bar": "missed, with an error in a change of substrate of 0.80 eV, against a bar of 0.40 and 1.71 for predicting no change", "least_change_taken_as_resolved": "0.8 eV"}}, "failed": {"a barrier's change between two metals on one substrate": "an error of 0.44 eV, against a bar of 0.40 and 0.38 for predicting no change", "work of separation": "an error in a change of 1.04 J/m², against a bar of 0.45 and 0.54 for predicting no change"}}, "known_limit": "Against measurements of liquid metals on crystals with a gap, this method's works of separation did worse than predicting no change. They are those of ideal, clean faces, and can be many times the measured ones, above all on diamond, SiC and nitrides. Our DFT code often warns that a k-mesh, which is shifted off Γ, lacks the crystal's symmetry. For 107 bulk crystals with that warning, the HSE06 gaps were within 0.1 eV of VASP's. Its effect on the slabs is untested.", "warnings": ["Nothing tests whether the two crystals would react, or whether this interface could be grown. Other faces, endings or oxygen contents can give very different values."], "caution": "Some of these results are doubtful; see the notes after them.", "substrate": {"formula": "AgCl", "space_group": "Fm-3m", "lattice_lengths_A": [5.502, 5.502, 5.502], "face": "(100)", "cells_in_the_ending": 1, "outer_planes_before_relaxing": "AgCl, AgCl at 2.8 Å", "hse06_gap_eV": 2.36, "spin_orbit_coupling_included": true, "bare_ionisation_energy_eV": 6.34, "bare_electron_affinity_eV": 3.98}, "film": {"formula": "Ni3Sn4", "space_group": "C2/m", "lattice_lengths_A": [12.135, 4.041, 5.201], "face": "(001)", "cells_in_the_ending": 1, "outer_planes_before_relaxing": "NiSn, Sn at 0.7 Å, Ni at 1.7 Å, Sn at 2.6 Å", "bare_work_function_eV": 4.42}, "fit": "3 cells of Ni₃Sn₄(001) on 5 of AgCl(100), with [130] along [01-3], in 75.7 Å² and 143 atoms; the film is strained by +1.5% and +1.4% in the plane and −1.0% along its normal", "values": {"electron_barrier_eV": 1.12, "hole_barrier_eV": 1.24, "work_of_separation_J_per_m2": 0.96, "shortest_distance_across_A": 2.37, "interface_dipole_eV": -0.68}, "standard_errors": {}, "definitions": {"electron_barrier_eV": "The substrate's conduction edge less the Fermi level.", "hole_barrier_eV": "The Fermi level less the substrate's valence edge.", "work_of_separation_J_per_m2": "The energy to part the interface into two relaxed slabs, with the film still strained.", "shortest_distance_across_A": "The shortest distance between an atom of the substrate and one of the film.", "interface_dipole_eV": "How far joining raises the film's levels against the substrate's, from where a common vacuum level puts them."}, "search": ["the learned potential PET-MAD, with D3's dispersion, relaxed 32 placings, and has a work of separation of 1.04 J/m² for this one", "AgCl ends, before relaxing and in one cell of its face, in AgCl, AgCl at 2.8 Å", "Ni₃Sn₄ ends, before relaxing and in one cell of its face, in NiSn, Sn at 0.7 Å, Ni at 1.7 Å, Sn at 2.6 Å"], "other_endings": [], "bonding": "shortest distance across 2.37 Å (Ni–Cl, the film's atom first); contacts within 1.17 times their covalent radii and 0.7 Å of both atoms' shortest: Ni–Cl 2.6 per nm² at 2.37–2.40 Å, Ni–Ag 5.3 per nm² at 2.65–2.89 Å, Sn–Ag 13.2 per nm² at 2.74–3.18 Å", "structure": {"cell_A": [[3.891, 7.781, 0.0], [-7.781, 3.891, 0.0], [0.0, 0.0, 48.0]], "symbols": "Ag Cl Ag Cl Ag Cl Ag Cl Ag Cl Ag Cl Ag Cl Ag Cl Ag Cl Ag Cl Ag Cl Ag Cl Ag Cl Ag Cl Ag Cl Ag Cl Ag Cl Ag Cl Ag Cl Ag Cl Ag Cl Ag Cl Ag Cl Ag Cl Ag Cl Ag Cl Ag Cl Ag Cl Ag Cl Ag Cl Ag Cl Ag Cl Ag Cl Ag Cl Ag Cl Ag Cl Ag Cl Ag Cl Ag Cl Ag Cl Ni Sn Sn Ni Sn Sn Ni Ni Sn Sn Ni Sn Sn Ni Ni Sn Sn Ni Sn Sn Ni Ni Sn Sn Ni Sn Sn Ni Ni Sn Sn Ni Sn Sn Ni Ni Sn Sn Ni Sn Sn Ni Ni Sn Sn Ni Sn Sn Ni Ni Sn Sn Ni Sn Sn Ni Ni Sn Sn Ni Sn Sn Ni", "substrate_atoms": 80, "positions_from_the_learned_potential_A": [[-1.94, 5.86, 6.74], [-3.88, 3.92, 6.53], [-3.87, 3.91, 9.31], [-1.92, 5.86, 9.44], [-1.95, 5.84, 12.16], [-3.89, 3.89, 12.16], [-3.89, 3.89, 14.91], [-1.95, 5.84, 14.91], [-1.95, 5.84, 17.66], [-3.89, 3.89, 17.66], [-3.89, 3.89, 20.42], [-1.95, 5.84, 20.42], [-2.03, 5.69, 23.3], [-3.92, 3.83, 23.06], [-3.66, 4.33, 27.01], [-1.44, 5.42, 26.15], [-1.94, 9.75, 6.74], [-3.88, 7.81, 6.53], [-3.87, 7.8, 9.31], [-1.92, 9.75, 9.44], [-1.95, 9.73, 12.16], [-3.89, 7.78, 12.16], [-3.89, 7.78, 14.91], [-1.95, 9.73, 14.91], [-1.95, 9.73, 17.66], [-3.89, 7.78, 17.66], [-3.89, 7.78, 20.42], [-1.95, 9.73, 20.42], [-1.93, 9.78, 23.29], [-3.72, 7.82, 23.07], [-4.84, 8.2, 27.04], [-2.46, 9.27, 26.14], [-5.83, 5.86, 6.74], [0.01, 0.03, 6.53], [-7.76, 3.91, 9.31], [-5.81, 5.86, 9.44], [-5.84, 5.84, 12.16], [0.0, 0.0, 12.16], [0.0, 0.0, 14.91], [-5.84, 5.84, 14.91], [-5.84, 5.84, 17.66], [0.0, 0.0, 17.66], [0.0, 0.0, 20.42], [-5.84, 5.84, 20.42], [-5.75, 5.9, 23.09], [-7.72, 3.97, 23.45], [-0.05, 0.03, 26.3], [-5.15, 5.97, 25.65], [1.95, 5.86, 6.74], [0.01, 3.92, 6.53], [0.02, 3.91, 9.31], [1.97, 5.86, 9.44], [1.95, 5.84, 12.16], [0.0, 3.89, 12.16], [0.0, 3.89, 14.91], [1.95, 5.84, 14.91], [1.95, 5.84, 17.66], [0.0, 3.89, 17.66], [0.0, 3.89, 20.42], [1.95, 5.84, 20.42], [2.02, 5.7, 23.08], [-0.03, 3.79, 23.33], [-0.05, 2.83, 26.08], [1.85, 6.12, 25.63], [-1.94, 1.97, 6.74], [0.01, 7.81, 6.53], [0.02, 7.8, 9.31], [-1.92, 1.97, 9.44], [-1.95, 1.95, 12.16], [0.0, 7.78, 12.16], [0.0, 7.78, 14.91], [-1.95, 1.95, 14.91], [-1.95, 1.95, 17.66], [0.0, 7.78, 17.66], [0.0, 7.78, 20.42], [-1.95, 1.95, 20.42], [-1.99, 1.82, 23.14], [-0.11, 7.66, 23.13], [-0.23, 7.79, 25.8], [-2.65, 2.14, 25.73], [-1.27, 9.71, 41.41], [-3.4, 11.17, 41.47], [-5.58, 8.27, 41.03], [-3.36, 9.02, 40.01], [-1.08, 9.78, 38.97], [3.32, 6.92, 38.46], [-5.41, 8.33, 38.3], [1.34, 6.26, 36.68], [-6.13, 3.77, 36.56], [-4.3, 8.7, 35.94], [-2.05, 9.43, 35.01], [1.49, 6.28, 34.07], [-3.16, 11.21, 33.45], [-4.15, 8.71, 33.34], [2.61, 6.64, 31.72], [1.66, 4.19, 31.6], [-3.05, 9.1, 30.97], [-0.77, 9.85, 30.03], [2.73, 6.76, 28.99], [-5.85, 3.9, 28.57], [-2.81, 9.16, 28.49], [-6.46, 5.82, 41.41], [-0.81, 3.38, 41.47], [0.9, 8.27, 41.03], [-0.77, 1.24, 40.01], [-6.26, 5.89, 38.97], [-1.87, 3.03, 38.46], [1.08, 8.33, 38.3], [-3.85, 2.37, 36.68], [0.35, 3.77, 36.56], [-1.71, 0.92, 35.94], [0.54, 1.65, 35.01], [-3.7, 2.39, 34.07], [-0.56, 3.43, 33.45], [-1.55, 0.93, 33.34], [-2.59, 2.76, 31.73], [0.35, 8.05, 31.59], [-0.43, 1.3, 31.05], [-5.94, 5.96, 30.16], [-2.4, 2.73, 29.03], [0.66, 3.8, 28.62], [-0.21, 1.39, 28.57], [0.03, 5.82, 41.41], [-2.1, 7.28, 41.47], [-4.28, 4.38, 41.03], [-2.06, 5.13, 40.01], [0.22, 5.89, 38.97], [-3.17, 6.92, 38.46], [-4.11, 4.44, 38.3], [-5.15, 6.26, 36.68], [-0.95, 7.66, 36.56], [-3.0, 4.81, 35.94], [-0.76, 5.54, 35.01], [-5.0, 6.28, 34.07], [-1.86, 7.32, 33.45], [-2.85, 4.82, 33.34], [-3.86, 6.65, 31.72], [-4.82, 4.15, 31.59], [-1.72, 5.17, 30.99], [0.55, 5.95, 30.03], [-3.72, 6.66, 29.07], [-0.57, 7.74, 28.59], [-1.55, 5.29, 28.5]], "relaxed_positions_A": [[-1.94, 5.86, 6.74], [-3.88, 3.92, 6.53], [-3.87, 3.91, 9.31], [-1.92, 5.86, 9.44], [-1.95, 5.84, 12.16], [-3.89, 3.89, 12.16], [-3.89, 3.89, 14.91], [-1.95, 5.84, 14.91], [-1.95, 5.84, 17.66], [-3.89, 3.89, 17.66], [-3.89, 3.89, 20.42], [-1.95, 5.84, 20.42], [-2.02, 5.71, 23.26], [-3.92, 3.83, 23.07], [-3.67, 4.33, 27.0], [-1.46, 5.44, 26.12], [-1.94, 9.75, 6.74], [-3.88, 7.81, 6.53], [-3.87, 7.8, 9.31], [-1.92, 9.75, 9.44], [-1.95, 9.73, 12.16], [-3.89, 7.78, 12.16], [-3.89, 7.78, 14.91], [-1.95, 9.73, 14.91], [-1.95, 9.73, 17.66], [-3.89, 7.78, 17.66], [-3.89, 7.78, 20.42], [-1.95, 9.73, 20.42], [-1.94, 9.78, 23.25], [-3.73, 7.83, 23.09], [-4.82, 8.16, 27.01], [-2.45, 9.28, 26.13], [-5.83, 5.86, 6.74], [0.01, 0.03, 6.53], [-7.76, 3.91, 9.31], [-5.81, 5.86, 9.44], [-5.84, 5.84, 12.16], [0.0, 0.0, 12.16], [0.0, 0.0, 14.91], [-5.84, 5.84, 14.91], [-5.84, 5.84, 17.66], [0.0, 0.0, 17.66], [0.0, 0.0, 20.42], [-5.84, 5.84, 20.42], [-5.76, 5.9, 23.06], [-7.72, 3.99, 23.48], [-0.05, 0.04, 26.29], [-5.17, 5.94, 25.63], [1.95, 5.86, 6.74], [0.01, 3.92, 6.53], [0.02, 3.91, 9.31], [1.97, 5.86, 9.44], [1.95, 5.84, 12.16], [0.0, 3.89, 12.16], [0.0, 3.89, 14.91], [1.95, 5.84, 14.91], [1.95, 5.84, 17.66], [0.0, 3.89, 17.66], [0.0, 3.89, 20.42], [1.95, 5.84, 20.42], [2.03, 5.73, 23.06], [-0.03, 3.81, 23.35], [-0.07, 2.85, 26.05], [1.85, 6.11, 25.64], [-1.94, 1.97, 6.74], [0.01, 7.81, 6.53], [0.02, 7.8, 9.31], [-1.92, 1.97, 9.44], [-1.95, 1.95, 12.16], [0.0, 7.78, 12.16], [0.0, 7.78, 14.91], [-1.95, 1.95, 14.91], [-1.95, 1.95, 17.66], [0.0, 7.78, 17.66], [0.0, 7.78, 20.42], [-1.95, 1.95, 20.42], [-1.98, 1.85, 23.12], [-0.09, 7.68, 23.11], [-0.23, 7.79, 25.76], [-2.65, 2.14, 25.75], [-1.28, 9.7, 41.42], [-3.41, 11.16, 41.48], [-5.59, 8.26, 41.04], [-3.37, 9.01, 40.02], [-1.09, 9.77, 38.98], [3.3, 6.91, 38.47], [-5.42, 8.33, 38.31], [1.32, 6.26, 36.69], [-6.15, 3.76, 36.58], [-4.31, 8.69, 35.95], [-2.07, 9.42, 35.02], [1.48, 6.27, 34.08], [-3.17, 11.2, 33.46], [-4.16, 8.7, 33.35], [2.59, 6.64, 31.72], [1.63, 4.18, 31.6], [-3.06, 9.1, 30.98], [-0.77, 9.85, 30.05], [2.75, 6.76, 28.98], [-5.85, 3.9, 28.59], [-2.82, 9.16, 28.5], [-6.47, 5.81, 41.42], [-0.82, 3.38, 41.48], [0.89, 8.26, 41.04], [-0.78, 1.23, 40.02], [-6.28, 5.88, 38.98], [-1.88, 3.02, 38.47], [1.06, 8.33, 38.31], [-3.86, 2.36, 36.69], [0.34, 3.76, 36.58], [-1.72, 0.91, 35.95], [0.53, 1.64, 35.02], [-3.71, 2.38, 34.08], [-0.58, 3.42, 33.46], [-1.57, 0.92, 33.35], [-2.61, 2.74, 31.72], [0.32, 8.04, 31.59], [-0.44, 1.3, 31.04], [-5.94, 5.96, 30.19], [-2.4, 2.74, 29.03], [0.67, 3.8, 28.6], [-0.21, 1.41, 28.55], [0.01, 5.81, 41.42], [-2.12, 7.27, 41.48], [-4.3, 4.37, 41.04], [-2.08, 5.12, 40.02], [0.21, 5.88, 38.98], [-3.18, 6.91, 38.47], [-4.12, 4.43, 38.31], [-5.16, 6.26, 36.69], [-0.96, 7.65, 36.58], [-3.02, 4.8, 35.95], [-0.77, 5.53, 35.02], [-5.01, 6.27, 34.08], [-1.87, 7.31, 33.46], [-2.86, 4.81, 33.35], [-3.89, 6.64, 31.72], [-4.84, 4.14, 31.6], [-1.73, 5.17, 30.99], [0.56, 5.94, 30.04], [-3.71, 6.67, 29.07], [-0.57, 7.74, 28.59], [-1.55, 5.28, 28.49]], "largest_force_eV_per_A": 0.026}, "notes_on_the_results": {"warnings": ["The interface has rearranged, moving an atom of Ag in AgCl by 1.5 Å. The work includes that, and another search could end elsewhere."]}, "run_times": ["structure search with the learned potential PET-MAD and D3 (143 atoms): 234 s on 16 vCPUs (AMD EPYC).", "r²SCAN+rVV10 potentials and edges of a bulk crystal in our DFT code (2 atoms): 7 s on 16 vCPUs (Intel Xeon).", "HSE06 band edges of a bulk crystal in our DFT code (2 atoms): 9 s on 16 vCPUs (Intel Xeon).", "r²SCAN+rVV10 relaxation of a slab in our DFT code, 3 runs (63 to 143 atoms): 45 to 304 s each on 16 vCPUs (AMD EPYC, Intel Xeon).", "r²SCAN+rVV10 single point of a slab in our DFT code (143 atoms): 400 s on 60 vCPUs (AMD EPYC).", "r²SCAN+rVV10 single point of a slab in our DFT code, 2 runs (63 to 80 atoms): 86 to 104 s each on 16 vCPUs (AMD EPYC)."]}